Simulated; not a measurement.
{"material": "F-43m CdSe(100) on Amm2 BaTiO₃(100)", "family": "junctions of semiconductors and insulators", "design": {"substrate": "BaTiO3 Amm2", "film": "CdSe F-43m", "fit": 1}, "method": "One abrupt interface between two stoichiometric slabs in vacuum, at 0 K, with the film strained to the substrate. Indices are on the axes of each space group's standard setting. Each crystal was relaxed beforehand in r²SCAN+rVV10 in VASP. The learned potential PET-MAD ranked its faces and endings, and with D3 chose the arrangement, and but for magnetic metals and some other magnets set the film's thinning and inner displacements and each slab's far face, which DFT holds as they are. r²SCAN+rVV10 in our DFT code (PAW, 480 eV, dipole correction) relaxed up to 6 Å on each side of the interface, and the same atoms of each slab alone, for up to three pairs of endings. The values are those of the pair with the highest work of separation less the cost of its two cuts, which is the potential's less what the bare slabs gain in DFT. Band edges are those of the unstrained bulk crystals in HSE06, plus any spin–orbit shift from r²SCAN in VASP, lined up by the atoms' potentials in each slab's middle, and followed to the interface along any field there.", "check_against_measurements": {"summary": "The valence offsets were compared with published measurements on 103 pairs, whatever face was measured, and the conduction offsets on 40, many of them derived from measured gaps. They were 0.91 and 0.93 eV off (root mean square). Half of the valence offsets were within 0.38 eV, but 19 missed by over 1 eV, and the worst by 3.9 eV. Sorted afterwards, those with a face that is said to be made neutral by a partly filled plane, or with a warning of a field, did no better than predicting no change, and those with a gap of over 6 eV were about 1.2 eV off. The work and the dipole are unchecked. About a fifth of the library was added after this comparison: most of its magnets, ordered alloys and semimetals, every crystal of over 24 atoms, and those with Pr, Nd or a noble gas.", "properties": {"valence offset": {"bar": "missed, with a mean error in a change of 0.92 eV, against a bar of 0.35 and 1.76 for predicting no change", "least_change_taken_as_resolved": "0.95 eV"}, "conduction offset": {"bar": "missed, with a mean error in a change of 0.70 eV, against a bar of 0.35 and 1.42 for predicting no change", "least_change_taken_as_resolved": "0.95 eV"}}}, "known_limit": "Our DFT code often warns that a k-mesh, which is shifted off Γ, lacks the crystal's symmetry. For 107 bulk crystals with that warning, the HSE06 gaps were within 0.1 eV of VASP's. Its effect on the slabs is untested.", "warnings": ["Nothing tests how far the two crystals would react in time, or whether this interface could be grown. Other faces, endings or oxygen contents can give very different values."], "caution": "Some of these results are doubtful; see the notes after them.", "substrate": {"formula": "BaTiO3", "space_group": "Amm2", "lattice_lengths_A": [3.972, 5.668, 5.683], "face": "(100)", "cells_in_the_ending": 1, "outer_planes_before_relaxing": "TiO₂, BaO at 2.0 Å", "on_the_relaxed_bare_face": "each element's outermost atom lies at a depth of 0.0 Å for O, 0.1 Å for Ti and 1.9 Å for Ba", "hse06_gap_eV": 3.52, "r2scan_rvv10_gap_without_spin_orbit_coupling_eV": 2.44, "spin_orbit_coupling_included": true, "bare_ionisation_energy_eV": 7.51, "bare_electron_affinity_eV": 4.0}, "film": {"formula": "CdSe", "space_group": "F-43m", "lattice_lengths_A": [6.111, 6.111, 6.111], "face": "(100)", "cells_in_the_ending": 2, "outer_planes_before_relaxing": "Cd, Se₂ at 1.5 Å", "on_the_relaxed_bare_face": "each element's outermost atom lies at a depth of 0.0 Å for Cd and 0.0 Å for Se", "note": "The lattice lengths are the unstrained crystal's, and the bare levels the strained film's.", "hse06_gap_eV": 1.39, "r2scan_rvv10_gap_without_spin_orbit_coupling_eV": 1.01, "spin_orbit_coupling_included": true, "bare_ionisation_energy_eV": 5.96, "bare_electron_affinity_eV": 4.57}, "fit": "4 cells of CdSe(100) on 5 of BaTiO₃(100), with [01-1] along [031], in 80.5 Å² and 189 atoms; the film is strained by +4.0% and +3.7% in the plane and −5.9% along its normal", "values": {"valence_offset_eV": 2.34, "conduction_offset_eV": 0.22, "work_of_separation_J_per_m2": 0.62, "shortest_distance_across_A": 2.25, "interface_dipole_eV": 0.78, "alignment": "staggered (type II), with the lower conduction edge in BaTiO₃ and the higher valence edge in CdSe"}, "standard_errors": {}, "definitions": {"valence_offset_eV": "The film's valence edge less the substrate's.", "conduction_offset_eV": "The film's conduction edge less the substrate's.", "work_of_separation_J_per_m2": "The energy to part the interface into two relaxed slabs, with the film still strained.", "shortest_distance_across_A": "The shortest distance between an atom of the substrate and one of the film.", "interface_dipole_eV": "How far joining raises the film's levels against the substrate's, from where a common vacuum level puts them."}, "search": ["the learned potential PET-MAD, with D3's dispersion, relaxed 32 placings of 4 pairs of endings, and has a work of separation of 0.64 J/m² for this one", "BaTiO₃ ends, before relaxing and in one cell of its face, in TiO₂, BaO at 2.0 Å", "CdSe(100) is made neutral by a partly filled outer plane, and ends, before relaxing and in 2 cells of its face, in Cd, Se₂ at 1.5 Å"], "other_endings": ["in the same DFT with BaTiO₃ ending in BaO, TiO₂ at 2.0 Å, which ranks 0.03 J/m² behind: valence offset +0.59 eV, conduction offset −1.54 eV, dipole +2.63 eV and work of separation 0.59 J/m², with a bare ionisation energy of 3.91 eV for BaTiO₃ and Cd–O nearest across (its joined cell's furthest atom, of Cd, moved 1.13 Å; less sure, for a rearranged bare slab)", "in the same DFT with BaTiO₃ ending in BaO, TiO₂ at 2.0 Å and CdSe ending in Se, Cd₂ at 1.5 Å, which ranks 0.62 J/m² behind: valence offset −1.27 eV, conduction offset −3.39 eV, dipole +1.85 eV and work of separation 0.28 J/m², with a bare ionisation energy of 3.91 eV for BaTiO₃, a bare ionisation energy of 7.03 eV for CdSe and Se–O nearest across (its joined cell's furthest atom, of Cd, moved 0.67 Å; less sure, for a field in a slab and charge in r²SCAN's own bands)"], "bonding": "shortest distance across 2.25 Å (Cd–O, the film's atom first); contacts within 1.17 times their covalent radii and 0.7 Å of both atoms' shortest: Cd–O 5.0 per nm² at 2.25–2.45 Å, Se–Ti 3.7 per nm² at 2.64–3.21 Å, Cd–Ti 1.2 per nm² at 2.92 Å", "structure": {"cell_A": [[-8.016, 4.013, 0.0], [-4.035, -8.027, 0.0], [0.0, 0.0, 53.76]], "symbols": "Ba O Ti O O Ba O Ti O O Ba O Ti O O Ba O Ti O O Ba O Ti O O Ba O Ti O O Ba O Ti O O Ba O Ti O O Ba O Ti O O Ba O Ti O O Ba O Ti O O Ba O Ti O O Ba O Ti O O Ba O Ti O O Ba O Ti O O Ba O Ti O O Ba O Ti O O Ba O Ti O O Ba O Ti O O Ba O Ti O O Ba O Ti O O Ba O Ti O O Ba O Ti O O Ba O Ti O O Ba O Ti O O Cd Se Se Cd Cd Se Se Cd Cd Se Se Cd Cd Se Se Cd Cd Se Se Cd Cd Se Se Cd Cd Se Se Cd Cd Se Se Cd Cd Se Se Cd Cd Se Se Cd Cd Se Se Cd Cd Se Se Cd Cd Se Se Cd Cd Se Se Cd Cd Se Se Cd Cd Se Se Cd", "substrate_atoms": 125, "positions_from_the_learned_potential_A": [[-8.03, -4.02, 6.55], [-5.97, -1.95, 6.51], [-6.05, -2.04, 8.4], [-5.99, -3.95, 8.41], [-7.97, -1.97, 8.41], [-8.03, -4.01, 10.45], [-5.97, -1.95, 10.44], [-6.07, -2.05, 12.41], [-5.98, -3.93, 12.41], [-7.95, -1.96, 12.41], [-8.03, -4.01, 14.4], [-5.97, -1.95, 14.4], [-6.07, -2.05, 16.38], [-5.98, -3.93, 16.38], [-7.95, -1.96, 16.38], [-8.03, -4.01, 18.37], [-5.97, -1.95, 18.37], [-6.08, -2.06, 20.3], [-5.97, -3.91, 20.35], [-7.93, -1.95, 20.35], [-7.99, -4.03, 22.38], [-5.97, -1.94, 22.32], [-6.06, -2.03, 24.17], [-5.93, -3.85, 24.41], [-7.9, -1.91, 24.21], [-8.02, -0.0, 6.55], [-5.96, 2.06, 6.51], [-6.04, 1.97, 8.4], [-5.98, 0.07, 8.41], [-7.96, 2.05, 8.41], [-8.02, 0.0, 10.45], [-5.96, 2.06, 10.44], [-6.06, 1.97, 12.41], [-5.97, 0.08, 12.41], [-7.94, 2.06, 12.41], [-8.02, 0.01, 14.4], [-5.96, 2.06, 14.4], [-6.06, 1.97, 16.38], [-5.97, 0.08, 16.38], [-7.94, 2.06, 16.38], [-8.02, 0.01, 18.37], [-5.96, 2.06, 18.37], [-6.07, 1.97, 20.33], [-5.97, 0.1, 20.35], [-7.92, 2.08, 20.35], [-8.03, 0.04, 22.36], [-5.95, 2.06, 22.35], [-6.06, 2.02, 24.28], [-6.01, 0.12, 24.43], [-7.89, 2.09, 24.33], [-4.02, -4.02, 6.55], [-1.96, -1.95, 6.51], [-2.04, -2.04, 8.4], [-9.99, 0.07, 8.41], [-3.95, -1.97, 8.41], [-4.02, -4.01, 10.45], [-1.96, -1.95, 10.44], [-2.05, -2.05, 12.41], [-9.98, 0.08, 12.41], [-3.94, -1.96, 12.41], [-4.02, -4.01, 14.4], [-1.96, -1.95, 14.4], [-2.05, -2.05, 16.38], [-9.98, 0.08, 16.38], [-3.94, -1.96, 16.38], [-4.02, -4.01, 18.37], [-1.96, -1.95, 18.37], [-2.08, -2.06, 20.32], [-9.98, 0.1, 20.34], [-3.92, -1.95, 20.35], [-4.02, -4.06, 22.4], [-1.94, -1.97, 22.31], [-2.15, -2.01, 24.18], [-9.9, 0.22, 24.43], [-3.95, -1.93, 24.16], [-4.01, -0.0, 6.55], [-5.98, -5.96, 6.51], [-6.06, -6.05, 8.4], [-1.97, 0.07, 8.41], [-7.98, -5.98, 8.41], [-4.01, 0.0, 10.45], [-5.98, -5.96, 10.44], [-6.08, -6.06, 12.41], [-1.96, 0.08, 12.41], [-7.96, -5.97, 12.41], [-4.01, 0.01, 14.4], [-5.98, -5.97, 14.4], [-6.08, -6.06, 16.38], [-1.96, 0.08, 16.38], [-7.96, -5.97, 16.38], [-4.01, 0.01, 18.37], [-5.98, -5.97, 18.37], [-6.08, -6.08, 20.35], [-1.95, 0.1, 20.36], [-7.94, -5.96, 20.36], [-4.04, 0.02, 22.34], [-5.95, -5.96, 22.37], [-6.2, -6.21, 24.34], [-1.97, 0.03, 24.23], [-7.96, -6.0, 24.31], [-8.01, 4.01, 6.55], [-9.98, -1.95, 6.51], [-10.07, -2.04, 8.4], [-10.0, -3.95, 8.41], [-3.96, -5.98, 8.41], [-12.04, -4.01, 10.45], [-9.98, -1.95, 10.44], [-10.08, -2.05, 12.41], [-10.0, -3.93, 12.41], [-3.95, -5.97, 12.41], [-12.05, -4.01, 14.4], [-9.98, -1.95, 14.4], [-10.08, -2.05, 16.38], [-10.0, -3.93, 16.38], [-3.95, -5.97, 16.38], [-12.05, -4.01, 18.37], [-9.98, -1.95, 18.37], [-10.09, -2.06, 20.33], [-9.98, -3.91, 20.37], [-3.93, -5.97, 20.36], [-12.03, -3.98, 22.41], [-9.98, -1.9, 22.36], [-9.94, -2.09, 24.27], [-9.92, -3.88, 24.22], [-3.76, -5.87, 24.5], [-9.21, -2.96, 47.25], [-5.38, 0.14, 47.2], [-9.01, 1.95, 47.2], [-0.17, 0.04, 45.73], [-2.19, -3.98, 45.72], [-8.2, -0.97, 44.25], [-6.17, 3.06, 44.25], [-3.18, -0.96, 42.82], [-7.18, 1.04, 42.82], [-5.18, 0.04, 41.39], [-1.17, -1.97, 41.39], [-6.19, -1.97, 39.95], [-2.18, -3.97, 39.95], [-8.19, -0.96, 38.51], [-6.18, 3.05, 38.51], [-9.2, -2.97, 37.08], [-7.18, 1.04, 37.08], [-5.18, 0.04, 35.64], [-1.17, -1.97, 35.64], [-0.16, 0.04, 34.2], [-2.18, -3.97, 34.2], [-8.19, -0.96, 32.77], [-6.18, 3.05, 32.77], [-9.2, -2.97, 31.33], [-7.18, 1.04, 31.33], [-5.2, 0.02, 29.9], [-1.09, -1.86, 29.91], [-6.27, -2.03, 28.47], [-4.12, 1.97, 28.42], [-8.69, -1.52, 27.22], [-6.25, 2.57, 26.98], [-7.67, 0.51, 26.17], [-3.18, -0.96, 47.25], [-3.39, -5.88, 47.2], [-7.02, -4.07, 47.2], [-6.2, -1.97, 45.73], [-4.18, 2.04, 45.72], [-2.18, 1.03, 44.25], [-4.18, -2.96, 44.25], [-9.2, -2.97, 42.82], [-5.19, -4.98, 42.82], [-3.19, -5.98, 41.39], [-7.2, -3.97, 41.39], [-0.16, 0.04, 39.95], [-4.17, 2.05, 39.95], [-2.17, 1.04, 38.51], [-4.18, -2.97, 38.51], [-3.18, -0.96, 37.08], [-5.19, -4.98, 37.08], [-3.19, -5.98, 35.64], [-7.2, -3.97, 35.64], [-6.19, -1.97, 34.2], [-4.17, 2.05, 34.2], [-2.17, 1.04, 32.77], [-4.18, -2.97, 32.77], [-3.18, -0.96, 31.33], [-5.19, -4.98, 31.33], [-3.25, -6.08, 29.93], [-7.23, -4.03, 29.92], [-0.1, 0.03, 28.21], [-2.24, -3.94, 28.72], [-5.92, -6.44, 27.0], [-3.86, -2.31, 27.33], [-4.39, -4.44, 26.13]], "relaxed_positions_A": [[-8.03, -4.02, 6.55], [-5.97, -1.95, 6.51], [-6.05, -2.04, 8.4], [-5.99, -3.95, 8.41], [-7.97, -1.97, 8.41], [-8.03, -4.01, 10.45], [-5.97, -1.95, 10.44], [-6.07, -2.05, 12.41], [-5.98, -3.93, 12.41], [-7.95, -1.96, 12.41], [-8.03, -4.01, 14.4], [-5.97, -1.95, 14.4], [-6.07, -2.05, 16.38], [-5.98, -3.93, 16.38], [-7.95, -1.96, 16.38], [-8.03, -4.01, 18.37], [-5.97, -1.95, 18.37], [-6.08, -2.07, 20.31], [-5.97, -3.92, 20.35], [-7.94, -1.95, 20.35], [-7.99, -4.03, 22.38], [-5.97, -1.95, 22.32], [-6.05, -2.05, 24.18], [-5.93, -3.87, 24.4], [-7.89, -1.92, 24.2], [-8.02, -0.0, 6.55], [-5.96, 2.06, 6.51], [-6.04, 1.97, 8.4], [-5.98, 0.07, 8.41], [-7.96, 2.05, 8.41], [-8.02, 0.0, 10.45], [-5.96, 2.06, 10.44], [-6.06, 1.97, 12.41], [-5.97, 0.08, 12.41], [-7.94, 2.06, 12.41], [-8.02, 0.01, 14.4], [-5.96, 2.06, 14.4], [-6.06, 1.97, 16.38], [-5.97, 0.08, 16.38], [-7.94, 2.06, 16.38], [-8.02, 0.01, 18.37], [-5.96, 2.06, 18.37], [-6.08, 1.97, 20.35], [-5.97, 0.1, 20.35], [-7.93, 2.08, 20.35], [-8.03, 0.04, 22.37], [-5.96, 2.07, 22.35], [-6.07, 2.01, 24.3], [-6.02, 0.12, 24.43], [-7.92, 2.08, 24.33], [-4.02, -4.02, 6.55], [-1.96, -1.95, 6.51], [-2.04, -2.04, 8.4], [-9.99, 0.07, 8.41], [-3.95, -1.97, 8.41], [-4.02, -4.01, 10.45], [-1.96, -1.95, 10.44], [-2.05, -2.05, 12.41], [-9.98, 0.08, 12.41], [-3.94, -1.96, 12.41], [-4.02, -4.01, 14.4], [-1.96, -1.95, 14.4], [-2.05, -2.05, 16.38], [-9.98, 0.08, 16.38], [-3.94, -1.96, 16.38], [-4.02, -4.01, 18.37], [-1.96, -1.95, 18.37], [-2.07, -2.06, 20.33], [-9.98, 0.09, 20.34], [-3.93, -1.95, 20.34], [-4.01, -4.07, 22.4], [-1.94, -1.97, 22.31], [-2.15, -2.01, 24.17], [-9.91, 0.22, 24.41], [-3.96, -1.94, 24.15], [-4.01, -0.0, 6.55], [-5.98, -5.96, 6.51], [-6.06, -6.05, 8.4], [-1.97, 0.07, 8.41], [-7.98, -5.98, 8.41], [-4.01, 0.0, 10.45], [-5.98, -5.96, 10.44], [-6.08, -6.06, 12.41], [-1.96, 0.08, 12.41], [-7.96, -5.97, 12.41], [-4.01, 0.01, 14.4], [-5.98, -5.97, 14.4], [-6.08, -6.06, 16.38], [-1.96, 0.08, 16.38], [-7.96, -5.97, 16.38], [-4.01, 0.01, 18.37], [-5.98, -5.97, 18.37], [-6.08, -6.08, 20.38], [-1.96, 0.09, 20.36], [-7.94, -5.96, 20.36], [-4.05, 0.03, 22.35], [-5.96, -5.96, 22.36], [-6.22, -6.21, 24.36], [-1.98, 0.03, 24.21], [-7.97, -6.0, 24.3], [-8.01, 4.01, 6.55], [-9.98, -1.95, 6.51], [-10.07, -2.04, 8.4], [-10.0, -3.95, 8.41], [-3.96, -5.98, 8.41], [-12.04, -4.01, 10.45], [-9.98, -1.95, 10.44], [-10.08, -2.05, 12.41], [-10.0, -3.93, 12.41], [-3.95, -5.97, 12.41], [-12.05, -4.01, 14.4], [-9.98, -1.95, 14.4], [-10.08, -2.05, 16.38], [-10.0, -3.93, 16.38], [-3.95, -5.97, 16.38], [-12.05, -4.01, 18.37], [-9.98, -1.95, 18.37], [-10.08, -2.06, 20.35], [-9.98, -3.92, 20.37], [-3.93, -5.97, 20.35], [-12.03, -3.98, 22.42], [-9.97, -1.9, 22.36], [-9.94, -2.09, 24.28], [-9.93, -3.88, 24.22], [-3.77, -5.87, 24.48], [-9.24, -2.97, 47.27], [-5.41, 0.13, 47.21], [-9.04, 1.95, 47.21], [-0.2, 0.03, 45.74], [-2.21, -3.98, 45.74], [-8.23, -0.98, 44.27], [-6.2, 3.06, 44.27], [-3.2, -0.97, 42.84], [-7.21, 1.04, 42.84], [-5.21, 0.04, 41.4], [-1.2, -1.97, 41.4], [-6.22, -1.97, 39.97], [-2.21, -3.98, 39.97], [-8.22, -0.97, 38.53], [-6.2, 3.05, 38.53], [-9.23, -2.97, 37.09], [-7.21, 1.04, 37.09], [-5.21, 0.04, 35.65], [-1.2, -1.97, 35.65], [-0.19, 0.04, 34.22], [-2.21, -3.98, 34.22], [-8.22, -0.97, 32.78], [-6.2, 3.05, 32.78], [-9.23, -2.97, 31.34], [-7.21, 1.04, 31.34], [-5.22, 0.03, 29.9], [-1.12, -1.86, 29.91], [-6.28, -2.02, 28.49], [-4.14, 1.98, 28.42], [-8.73, -1.56, 27.2], [-6.27, 2.56, 26.95], [-7.71, 0.48, 26.16], [-3.21, -0.96, 47.27], [-3.42, -5.89, 47.21], [-7.05, -4.07, 47.21], [-6.22, -1.97, 45.74], [-4.2, 2.04, 45.74], [-2.21, 1.03, 44.27], [-4.21, -2.96, 44.27], [-9.23, -2.97, 42.84], [-5.22, -4.98, 42.84], [-3.22, -5.98, 41.4], [-7.23, -3.98, 41.4], [-0.19, 0.04, 39.97], [-4.2, 2.04, 39.97], [-2.2, 1.04, 38.53], [-4.21, -2.97, 38.53], [-3.2, -0.97, 37.09], [-5.22, -4.98, 37.09], [-3.22, -5.98, 35.65], [-7.23, -3.98, 35.65], [-6.22, -1.97, 34.22], [-4.2, 2.04, 34.22], [-2.2, 1.04, 32.78], [-4.21, -2.97, 32.78], [-3.2, -0.97, 31.34], [-5.22, -4.98, 31.34], [-3.28, -6.08, 29.94], [-7.25, -4.03, 29.92], [-0.12, 0.02, 28.23], [-2.26, -3.95, 28.73], [-5.93, -6.43, 26.98], [-3.88, -2.31, 27.32], [-4.36, -4.44, 26.11]], "largest_force_eV_per_A": 0.015}, "notes_on_the_results": {"warnings": ["CdSe's bare levels, and so the dipole, are those of its partly filled plane, and may be far from a real surface's. So may the line-up, where the crystals hardly bond.", "The crystals have begun to react or mix, and the values include that. These atoms have lost at least half of their shortest bonds to their own crystal, and are bonded to the other: 1 O of BaTiO₃ (from Ti to Cd).", "Alone, the slab of CdSe has rearranged, moving an atom of Cd by 1.3 Å. Its bare levels are that slab's, and the work is measured against it."]}, "run_times": ["structure search with the learned potential PET-MAD and D3 (189 atoms): 368 s on 16 vCPUs (Intel Xeon).", "r²SCAN+rVV10 potentials and edges of a bulk crystal in our DFT code, 2 runs (2 to 5 atoms): 6 to 17 s each on 16 vCPUs (Intel Xeon).", "HSE06 band edges of a bulk crystal in our DFT code, 2 runs (2 to 5 atoms): 11 to 19 s each on 16 vCPUs (Intel Xeon).", "r²SCAN+rVV10 relaxation of a slab in our DFT code, 7 runs (64 to 189 atoms): 49 to 1,191 s each on 16 vCPUs (AMD EPYC).", "r²SCAN+rVV10 single point of a slab in our DFT code, 3 runs (189 atoms): 433 to 693 s each on 60 vCPUs (AMD EPYC).", "r²SCAN+rVV10 single point of a slab in our DFT code, 4 runs (64 to 125 atoms): 127 to 304 s each on 16 vCPUs (AMD EPYC, Intel Xeon)."]}